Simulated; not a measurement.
{"series": "Reactions with BBr3 in the gas: exchange of ligands, by its B–Br, at a precursor's Cl", "what_changes": "the precursor, which may be a fragment of one or the product of its earlier exchanges, and may never have been made", "about": "These values are gathered from the members' own records, and the series may have further members that aren't given here. A pair of members is compared in the methods that have both. The methods disagree on it if two put it in opposite orders, each by more than any stated margin, and it's otherwise too close to tell if one is within that margin. Signs are counted likewise. A percentage is null where the mean size is within the margin. Agreement between methods doesn't show that they're right.", "quantities": [{"quantity": "the reaction's enthalpy at 298 K, in kJ/mol", "methods_and_checks": ["Single points in def2-TZVPD in PySCF, on ωB97X-D3(BJ) structures (or in a few cases ωB97X-V's) that the learned potential OrbMol-v2 proposed, with harmonic thermal terms. Each is one reaction of free molecules in the gas, which was listed by rule, and the pair may react faster in another way. Against measurements on small molecules, ωB97M-V missed three of our five marks. Its reaction enthalpies are off by 7 kJ/mol on average (8%) in 27 cases with no transition metal, which passed, and by 20 (24%) in 14 with one, which missed. Its 16 rates of abstraction are off threefold on average, which passed. Its 12 other rates are off twentyfold, and their changes between like cases by 106%, which missed. The worst are its only two of transition metals: Ti(NMe2)4 with NH3 is ten million times too slow, for no known reason, and Fe(CO)4 with H2, which changes spin, 20,000 times too fast. Its 20 activation energies are off by 7 kJ/mol (42%), which missed. In that order CCSD(T), which lacks that Ti case, is off by 6%, 16%, elevenfold, eightfold and 21%. Four more cases have no calculated rate. Nearly all the rates are of silanes and germanes, and none is of Mo, W, Ru, Rh or Ir, nor of an exchange between centres, a silylation, an addition to an oxo or a transfer of O."], "members": [{"member": "GeCl4 + BBr3 → GeBrCl3 + BBr2Cl", "ωB97M-V": -18.1, "PW6B95-D3(BJ)": -18.6, "PBE0-D3(BJ)": -18.2, "r²SCAN-D4": -17.6}, {"member": "HfCl4 + BBr3 → HfBrCl3 + BBr2Cl", "ωB97M-V": -9.6, "PW6B95-D3(BJ)": -10.2, "PBE0-D3(BJ)": -9.8, "r²SCAN-D4": -9.0}, {"member": "InCl3 + BBr3 → InBrCl2 + BBr2Cl", "note": "Its own record has doubts.", "ωB97M-V": -30.4, "PW6B95-D3(BJ)": -30.7, "PBE0-D3(BJ)": -30.3, "r²SCAN-D4": -30.0}, {"member": "MoO2Cl2 + BBr3 → MoO2BrCl + BBr2Cl", "ωB97M-V": -15.8, "PW6B95-D3(BJ)": -16.7, "PBE0-D3(BJ)": -15.9, "r²SCAN-D4": -15.2}, {"member": "RhCl(CO)2 + BBr3 → RhBr(CO)2 + BBr2Cl", "ωB97M-V": -29.9, "PW6B95-D3(BJ)": -29.9, "PBE0-D3(BJ)": -29.4, "r²SCAN-D4": -27.9}, {"member": "RhCl3 + BBr3 → RhBrCl2 + BBr2Cl", "note": "Its own record has doubts.", "ωB97M-V": -36.1, "PW6B95-D3(BJ)": -37.4, "PBE0-D3(BJ)": -36.2, "r²SCAN-D4": -35.0}, {"member": "ScCl3 + BBr3 → ScBrCl2 + BBr2Cl", "ωB97M-V": -12.1, "PW6B95-D3(BJ)": -12.2, "PBE0-D3(BJ)": -12.0, "r²SCAN-D4": -12.1}, {"member": "SiHCl3 + BBr3 → SiHBrCl2 + BBr2Cl", "ωB97M-V": -4.9, "PW6B95-D3(BJ)": -5.0, "PBE0-D3(BJ)": -5.4, "r²SCAN-D4": -4.3}, {"member": "SnCl2 + BBr3 → SnBrCl + BBr2Cl", "note": "Its own record has doubts.", "ωB97M-V": -22.5, "PW6B95-D3(BJ)": -23.6, "PBE0-D3(BJ)": -23.4, "r²SCAN-D4": -22.8}, {"member": "SnCl4 + BBr3 → SnBrCl3 + BBr2Cl", "note": "Its own record has doubts.", "ωB97M-V": -25.7, "PW6B95-D3(BJ)": -26.3, "PBE0-D3(BJ)": -25.8, "r²SCAN-D4": -25.2}, {"member": "WO2Cl2 + BBr3 → WO2BrCl + BBr2Cl", "ωB97M-V": -13.5, "PW6B95-D3(BJ)": -14.2, "PBE0-D3(BJ)": -13.5, "r²SCAN-D4": -12.8}, {"member": "ZrCl4 + BBr3 → ZrBrCl3 + BBr2Cl", "ωB97M-V": -10.3, "PW6B95-D3(BJ)": -11.3, "PBE0-D3(BJ)": -10.7, "r²SCAN-D4": -10.2}], "agreement": {"margin": 4.0, "all methods": {"on_each_member's_sign": {"agree": 12, "disagree": 0}, "on_each_pair's_order": {"agree": 54, "disagree": 0, "too_close_to_tell": 12}}, "PW6B95-D3(BJ) against ωB97M-V": {"on_each_member's_sign": {"agree": 12, "disagree": 0}, "on_each_pair's_order": {"agree": 54, "disagree": 0, "too_close_to_tell": 12}, "mean_difference": -0.6, "mean_absolute_difference_as_percent_of_the_mean_size": 3.1, "mean_absolute_difference_in_changes_between_members_as_percent_of_their_mean_size": 4.3}, "PBE0-D3(BJ) against ωB97M-V": {"on_each_member's_sign": {"agree": 12, "disagree": 0}, "on_each_pair's_order": {"agree": 54, "disagree": 0, "too_close_to_tell": 12}, "mean_difference": -0.142, "mean_absolute_difference_as_percent_of_the_mean_size": 1.4, "mean_absolute_difference_in_changes_between_members_as_percent_of_their_mean_size": 3.3}, "r²SCAN-D4 against ωB97M-V": {"on_each_member's_sign": {"agree": 12, "disagree": 0}, "on_each_pair's_order": {"agree": 54, "disagree": 0, "too_close_to_tell": 12}, "mean_difference": 0.567, "mean_absolute_difference_as_percent_of_the_mean_size": 3.2, "mean_absolute_difference_in_changes_between_members_as_percent_of_their_mean_size": 5.3}}}, {"quantity": "the enthalpy of the fastest path's highest saddle over the free reactants at 298 K, in kJ/mol", "methods_and_checks": ["Single points in def2-TZVPD in PySCF, on ωB97X-D3(BJ) structures (or in a few cases ωB97X-V's) that the learned potential OrbMol-v2 proposed, with harmonic thermal terms. Each is one reaction of free molecules in the gas, which was listed by rule, and the pair may react faster in another way. Against measurements on small molecules, ωB97M-V missed three of our five marks. Its reaction enthalpies are off by 7 kJ/mol on average (8%) in 27 cases with no transition metal, which passed, and by 20 (24%) in 14 with one, which missed. Its 16 rates of abstraction are off threefold on average, which passed. Its 12 other rates are off twentyfold, and their changes between like cases by 106%, which missed. The worst are its only two of transition metals: Ti(NMe2)4 with NH3 is ten million times too slow, for no known reason, and Fe(CO)4 with H2, which changes spin, 20,000 times too fast. Its 20 activation energies are off by 7 kJ/mol (42%), which missed. In that order CCSD(T), which lacks that Ti case, is off by 6%, 16%, elevenfold, eightfold and 21%. Four more cases have no calculated rate. Nearly all the rates are of silanes and germanes, and none is of Mo, W, Ru, Rh or Ir, nor of an exchange between centres, a silylation, an addition to an oxo or a transfer of O."], "members": [{"member": "GeCl4 + BBr3 → GeBrCl3 + BBr2Cl", "ωB97M-V": 101.3, "PW6B95-D3(BJ)": 97.6, "PBE0-D3(BJ)": 91.1, "r²SCAN-D4": 100.5}, {"member": "HfCl4 + BBr3 → HfBrCl3 + BBr2Cl", "ωB97M-V": 7.1, "PW6B95-D3(BJ)": 6.9, "PBE0-D3(BJ)": 6.2, "r²SCAN-D4": 13.4}, {"member": "InCl3 + BBr3 → InBrCl2 + BBr2Cl", "note": "Its own record has doubts.", "ωB97M-V": -23.1, "PW6B95-D3(BJ)": -20.4, "PBE0-D3(BJ)": -23.7, "r²SCAN-D4": -21.6}, {"member": "MoO2Cl2 + BBr3 → MoO2BrCl + BBr2Cl", "ωB97M-V": 29.9, "PW6B95-D3(BJ)": 30.2, "PBE0-D3(BJ)": 27.9, "r²SCAN-D4": 35.9}, {"member": "RhCl3 + BBr3 → RhBrCl2 + BBr2Cl", "note": "Its own record has doubts.", "ωB97M-V": -90.2, "PW6B95-D3(BJ)": -89.5, "PBE0-D3(BJ)": -94.8, "r²SCAN-D4": -82.6}, {"member": "SiHCl3 + BBr3 → SiHBrCl2 + BBr2Cl", "ωB97M-V": 117.2, "PW6B95-D3(BJ)": 113.8, "PBE0-D3(BJ)": 106.4, "r²SCAN-D4": 118.9}, {"member": "SnCl2 + BBr3 → SnBrCl + BBr2Cl", "note": "Its own record has doubts.", "ωB97M-V": -15.2, "PW6B95-D3(BJ)": -16.8, "PBE0-D3(BJ)": -17.5, "r²SCAN-D4": -13.6}, {"member": "SnCl4 + BBr3 → SnBrCl3 + BBr2Cl", "note": "Its own record has doubts.", "ωB97M-V": 44.4, "PW6B95-D3(BJ)": 42.7, "PBE0-D3(BJ)": 36.3, "r²SCAN-D4": 44.5}, {"member": "WO2Cl2 + BBr3 → WO2BrCl + BBr2Cl", "ωB97M-V": 30.6, "PW6B95-D3(BJ)": 29.7, "PBE0-D3(BJ)": 27.6, "r²SCAN-D4": 34.8}, {"member": "ZrCl4 + BBr3 → ZrBrCl3 + BBr2Cl", "ωB97M-V": 7.3, "PW6B95-D3(BJ)": 6.9, "PBE0-D3(BJ)": 5.8, "r²SCAN-D4": 13.3}], "agreement": {"margin": 4.0, "all methods": {"on_each_member's_sign": {"agree": 10, "disagree": 0}, "on_each_pair's_order": {"agree": 42, "disagree": 0, "too_close_to_tell": 3}}, "PW6B95-D3(BJ) against ωB97M-V": {"on_each_member's_sign": {"agree": 10, "disagree": 0}, "on_each_pair's_order": {"agree": 42, "disagree": 0, "too_close_to_tell": 3}, "mean_difference": -0.82, "mean_absolute_difference_as_percent_of_the_mean_size": 3.3, "mean_absolute_difference_in_changes_between_members_as_percent_of_their_mean_size": 3.2}, "PBE0-D3(BJ) against ωB97M-V": {"on_each_member's_sign": {"agree": 10, "disagree": 0}, "on_each_pair's_order": {"agree": 43, "disagree": 0, "too_close_to_tell": 2}, "mean_difference": -4.4, "mean_absolute_difference_as_percent_of_the_mean_size": 9.4, "mean_absolute_difference_in_changes_between_members_as_percent_of_their_mean_size": 6.3}, "r²SCAN-D4 against ωB97M-V": {"on_each_member's_sign": {"agree": 10, "disagree": 0}, "on_each_pair's_order": {"agree": 43, "disagree": 0, "too_close_to_tell": 2}, "mean_difference": 3.42, "mean_absolute_difference_as_percent_of_the_mean_size": 7.7, "mean_absolute_difference_in_changes_between_members_as_percent_of_their_mean_size": 5.0}}}]}